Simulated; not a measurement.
{"formula": "LaRh6Sn3Si", "space_group": "P-6m2", "property": "Bader charges", "method": {"name": "r²SCAN, with Bader's analysis of the density", "program": "our DFT code", "known_error": "In our tests on over 100 crystals, our DFT code's and VASP's mean charges of an element differed by 0.01 e in the median, and by about 0.3 e at most, in perchlorates, where our DFT code's match a calculation with all the electrons."}, "notes": ["Sites are numbered by element in the order of the structure's list, and are given only where an element's atoms differ by 0.05 e or more.", "A Bader charge is not an oxidation state: in a salt it's usually smaller, and in an alloy it also counts how the atoms share the space.", "Our own script averages the atoms' charges, and gives any maximum of the density on a bond between two like atoms of a non-metal or metalloid to those atoms.", "Electrons between the atoms, as in an electride, count as an atom's unless the density has a maximum there.", "The values leave out spin–orbit coupling."], "values": {"mean_charges_e": {"La": 1.53, "Rh": -0.58, "Sn": 0.36, "Si": 0.9}, "charges_of_unlike_sites_e": {"Rh1": -0.61, "Rh2": -0.56}, "mean_basin_volumes_Å3": {"La": 21.1, "Rh": 17.9, "Sn": 17.8, "Si": 9.8}}, "structure": {"cell": {"a": 7.463, "c": 3.976}, "sites": [["La", "1a", 0, 0, 0], ["Rh", "3j", 0.5205, 0.4795, 0], ["Rh", "3k", 0.2106, 0.7894, 0.5], ["Sn", "3k", 0.8028, 0.1972, 0.5], ["Si", "1c", "1/3", "2/3", 0]], "relaxed_in": "r²SCAN", "starting_structure": "a guess, made by putting other elements into another crystal's structure, and relaxing or resizing it with learned potentials"}, "ground_state": {"method": "r²SCAN", "program": "our DFT code", "energy_above_hull_meV_per_atom": 0, "magnetic_order": "none"}, "run_times": {"this_property": ["Our DFT code, r²SCAN single point with Bader charges (11 atoms, 637 k-points): 95 s on 4 vCPUs (AMD EPYC)."]}}